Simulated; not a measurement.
{"material": "Im-3m Na(110) on P2₁/c Ba₃As₁₄(010)", "family": "metals on semiconductors and insulators", "design": {"substrate": "Ba3As14", "film": "Na", "fit": 1}, "method": "One abrupt interface between two stoichiometric slabs in vacuum, at 0 K, with the film strained to the substrate. Indices are on the axes of each space group's standard setting. Each crystal was relaxed beforehand in r²SCAN+rVV10 in VASP. The learned potential PET-MAD ranked its faces and endings, and with D3 chose the arrangement, and but for magnetic metals and some other magnets set the film's thinning and inner displacements and each slab's far face, which DFT holds as they are. r²SCAN+rVV10 in our DFT code (PAW, 480 eV, dipole correction) relaxed up to 6 Å on each side of the interface, and the same atoms of each slab alone, for up to three pairs of endings. The values are those of the pair with the highest work of separation less the cost of its two cuts, which is the potential's less what the bare slabs gain in DFT. Band edges are those of the unstrained bulk crystals in HSE06, plus any spin–orbit shift from r²SCAN in VASP, lined up by the atoms' potentials in each slab's middle, and followed to the interface along any field there.", "check_against_measurements": {"summary": "The barriers were compared with published measurements on 249 pairs, whatever face was measured and with a pair's two barriers related by its measured gap, and were 0.45 eV off for electrons and 0.53 for holes (root mean square), with the largest misses on wide gaps. Their differences between two substrates under one metal beat predicting none, though for electrons only narrowly without the gaps of over 5 eV, but those between two metals on one substrate didn't: they were 0.44 eV off against 0.38, though 70% of those measured at 0.2 eV or more had the right sign. The works were compared with those of 62 pairs, mostly from liquid drops on ceramics or glass and then raised by 28% (the median by which the solid metals' calculated surface energies exceed their liquids' measured surface tensions), and were 0.76 J/m² too high on average, most of all on nitrides, SiC and diamond, and their differences were worse than predicting none (1.04 against 0.54 J/m²). The dipole is unchecked. Where two metals' barriers were calculated to differ by 0.65 eV or more, the measured difference was typically a third of that, so a ranking of metals is the calculation's, and may not hold in real contacts. The 25 electron barriers that were calculated at 0.6 eV or less, with 1.5 eV or more for holes, were 0.5 eV too low on average. About a fifth of the library was added after this comparison: most of its magnets, ordered alloys and semimetals, every crystal of over 24 atoms, and those with Pr, Nd or a noble gas. Eleven electron barriers with those metals, seven of them Cr's, were then 0.77 eV off, or 0.43 without Cr on BN, which was 2.2 eV too low. Three more were stopped unfinished.", "properties": {"electron barrier": {"bar": "missed, with an error in a change of substrate of 0.63 eV, against a bar of 0.40 and 1.31 for predicting no change", "least_change_taken_as_resolved": "0.65 eV"}, "hole barrier": {"bar": "missed, with an error in a change of substrate of 0.80 eV, against a bar of 0.40 and 1.71 for predicting no change", "least_change_taken_as_resolved": "0.8 eV"}}, "failed": {"a barrier's change between two metals on one substrate": "an error of 0.44 eV, against a bar of 0.40 and 0.38 for predicting no change", "work of separation": "an error in a change of 1.04 J/m², against a bar of 0.45 and 0.54 for predicting no change"}}, "known_limit": "Against measurements of liquid metals on crystals with a gap, this method's works of separation did worse than predicting no change. They are those of ideal, clean faces, and can be many times the measured ones, above all on diamond, SiC and nitrides.", "warnings": ["Only those faces of Ba₃As₁₄ that have small cells were tried, so it may have one of lower energy.", "Nothing tests how far the two crystals would react in time, or whether this interface could be grown. Other faces, endings or oxygen contents can give very different values."], "caution": "Some of these results are doubtful; see the notes after them.", "substrate": {"formula": "Ba3As14", "space_group": "P2_1/c", "lattice_lengths_A": [6.878, 13.681, 12.175], "face": "(010)", "cells_in_the_ending": 1, "outer_planes_before_relaxing": "As, As at 0.8 Å, As at 1.3 Å, BaAs at 1.8 Å (the cut goes through a plane of As₂, and leaves it partly filled, with As)", "on_the_relaxed_bare_face": "each element's outermost atom lies at a depth of 0.0 Å for As and 2.1 Å for Ba", "hse06_gap_eV": 1.76, "r2scan_rvv10_gap_without_spin_orbit_coupling_eV": 1.4, "spin_orbit_coupling_included": true, "bare_ionisation_energy_eV": 5.54, "bare_electron_affinity_eV": 3.79}, "film": {"formula": "Na", "space_group": "Im-3m", "lattice_lengths_A": [4.183, 4.183, 4.183], "face": "(110)", "cells_in_the_ending": 1, "outer_planes_before_relaxing": "Na, Na at 3.0 Å", "note": "The lattice lengths are the unstrained crystal's, and the bare levels the strained film's.", "bare_work_function_eV": 2.91}, "fit": "11 cells of Na(110) on 2 of Ba₃As₁₄(010), with [1-13] along [100], in 138.5 Å² and 180 atoms; the film is strained by +2.6% and −0.9% in the plane and −0.1% along its normal", "values": {"electron_barrier_eV": 0.36, "hole_barrier_eV": 1.4, "work_of_separation_J_per_m2": 0.57, "shortest_distance_across_A": 2.86, "interface_dipole_eV": -1.24}, "standard_errors": {}, "definitions": {"electron_barrier_eV": "The substrate's conduction edge less the Fermi level.", "hole_barrier_eV": "The Fermi level less the substrate's valence edge.", "work_of_separation_J_per_m2": "The energy to part the interface into two relaxed slabs, with the film still strained.", "shortest_distance_across_A": "The shortest distance between an atom of the substrate and one of the film.", "interface_dipole_eV": "How far joining raises the film's levels against the substrate's, from where a common vacuum level puts them."}, "search": ["the learned potential PET-MAD, with D3's dispersion, relaxed 32 placings, and has a work of separation of 0.74 J/m² for this one", "Ba₃As₁₄ ends, before relaxing and in one cell of its face, in As, As at 0.8 Å, As at 1.3 Å, BaAs at 1.8 Å (the cut goes through a plane of As₂, and leaves it partly filled, with As)"], "other_endings": [], "bonding": "shortest distance across 2.86 Å (Na–As, the film's atom first); contacts within 1.17 times their covalent radii and 0.7 Å of both atoms' shortest: Na–As 16.6 per nm² at 2.86–3.33 Å, Na–Ba 0.7 per nm² at 4.16 Å", "structure": {"cell_A": [[6.878, 0.0, 0.0], [-0.064, 20.135, 0.0], [0.0, 0.0, 51.84]], "symbols": "As As As Ba As As As As Ba As As As As Ba As As As As As As Ba As As As As Ba As As As As Ba As As As As As As Ba As As As As Ba As As As As Ba As As As As As As Ba As As As As Ba As As As As Ba As As As As As As Ba As As As As Ba As As As As Ba As As As As As As Ba As As As As Ba As As As As Ba As As As As As As Ba As As As As Ba As As As As Ba As As As As As As Ba As As As As Ba As As As As Ba As As As Na Na Na Na Na Na Na Na Na Na Na Na Na Na Na Na Na Na Na Na Na Na Na Na Na Na Na Na Na Na Na Na Na Na Na Na Na Na Na Na Na Na Na Na", "substrate_atoms": 136, "positions_from_the_learned_potential_A": [[1.08, 8.62, 6.79], [2.75, 7.13, 7.74], [1.45, 5.11, 8.17], [1.79, 0.87, 8.95], [6.26, 8.39, 8.41], [6.52, 6.11, 9.34], [2.9, 8.13, 9.98], [6.08, 1.9, 10.69], [3.47, 5.04, 10.81], [0.6, 8.01, 10.64], [3.86, 1.78, 11.53], [0.4, 3.76, 11.81], [0.67, 1.39, 12.66], [4.74, 8.78, 12.85], [5.68, 4.77, 13.26], [4.28, 2.82, 13.7], [2.55, 6.35, 13.75], [6.0, 1.32, 14.52], [0.82, 7.85, 14.56], [2.22, 9.81, 15.0], [1.32, 3.75, 15.41], [4.09, 6.43, 15.6], [3.8, 8.79, 16.47], [0.43, 6.8, 16.73], [4.18, 3.16, 17.5], [0.0, 0.0, 17.55], [2.67, 6.9, 17.6], [6.42, 3.27, 18.37], [3.05, 1.28, 18.63], [2.75, 3.64, 19.5], [5.53, 6.32, 19.69], [4.63, 0.26, 20.1], [6.02, 2.22, 20.54], [0.84, 8.75, 20.59], [4.3, 3.71, 21.36], [2.57, 7.25, 21.4], [1.17, 5.29, 21.84], [2.1, 1.28, 22.26], [6.18, 8.67, 22.44], [6.47, 6.31, 23.31], [2.96, 8.3, 23.57], [6.12, 1.87, 24.34], [3.42, 5.03, 24.39], [0.73, 8.2, 24.44], [3.88, 1.77, 25.21], [0.37, 3.76, 25.47], [0.67, 1.39, 26.35], [4.74, 8.78, 26.53], [5.68, 4.77, 26.94], [4.28, 2.82, 27.38], [2.55, 6.35, 27.43], [6.0, 1.32, 28.2], [0.82, 7.85, 28.24], [2.22, 9.81, 28.68], [1.29, 3.72, 28.96], [4.05, 6.41, 29.32], [3.76, 8.77, 30.2], [0.36, 6.7, 30.3], [3.89, 2.88, 31.15], [6.78, 20.13, 31.11], [2.5, 6.89, 31.32], [6.18, 3.24, 31.82], [3.02, 1.04, 32.63], [2.5, 3.49, 33.15], [5.26, 6.3, 32.76], [4.92, 0.41, 34.0], [6.0, 2.62, 34.16], [4.07, 4.07, 34.89], [1.04, 18.69, 6.79], [2.71, 17.2, 7.74], [1.42, 15.18, 8.17], [1.76, 10.94, 8.95], [6.23, 18.46, 8.41], [6.49, 16.18, 9.34], [2.87, 18.2, 9.98], [6.05, 11.96, 10.69], [3.43, 15.11, 10.81], [0.57, 18.08, 10.64], [3.83, 11.84, 11.53], [0.37, 13.83, 11.81], [0.63, 11.46, 12.66], [4.71, 18.85, 12.85], [5.64, 14.84, 13.26], [4.25, 12.88, 13.7], [2.52, 16.42, 13.75], [5.97, 11.39, 14.52], [0.79, 17.92, 14.56], [2.19, 19.88, 15.0], [1.29, 13.82, 15.41], [4.06, 16.5, 15.6], [3.76, 18.86, 16.47], [0.4, 16.87, 16.73], [4.15, 13.23, 17.5], [-0.03, 10.07, 17.55], [2.63, 16.97, 17.6], [6.39, 13.33, 18.37], [3.02, 11.34, 18.63], [2.72, 13.71, 19.5], [5.49, 16.39, 19.69], [4.59, 10.33, 20.1], [5.99, 12.29, 20.54], [0.81, 18.82, 20.59], [4.27, 13.78, 21.36], [2.54, 17.32, 21.4], [1.14, 15.36, 21.84], [2.07, 11.35, 22.26], [6.15, 18.74, 22.44], [6.44, 16.38, 23.31], [2.93, 18.37, 23.57], [6.09, 11.94, 24.34], [3.39, 15.1, 24.39], [0.69, 18.26, 24.44], [3.85, 11.83, 25.21], [0.34, 13.82, 25.47], [0.64, 11.46, 26.35], [4.71, 18.85, 26.53], [5.64, 14.84, 26.94], [4.25, 12.88, 27.38], [2.52, 16.42, 27.43], [5.97, 11.39, 28.2], [0.79, 17.92, 28.24], [2.19, 19.88, 28.68], [1.25, 13.78, 29.04], [3.99, 16.49, 29.34], [3.71, 18.86, 30.21], [0.27, 16.89, 30.4], [4.82, 12.38, 31.18], [0.06, 9.93, 31.04], [2.44, 17.04, 31.34], [0.01, 12.81, 32.5], [3.37, 11.37, 32.84], [3.45, 13.16, 34.62], [4.92, 15.34, 32.44], [4.88, 9.64, 33.77], [6.67, 11.2, 34.44], [5.29, 12.45, 36.14], [5.36, 15.76, 45.05], [3.48, 14.84, 42.1], [5.55, 15.96, 39.28], [4.05, 15.19, 36.51], [5.97, 19.42, 45.05], [4.1, 18.5, 42.1], [5.99, 19.55, 39.07], [3.95, 18.67, 36.09], [2.23, 17.59, 45.05], [0.35, 16.67, 42.1], [2.31, 17.48, 39.14], [0.45, 17.5, 36.08], [6.65, 2.95, 45.05], [4.78, 2.03, 42.1], [6.68, 3.14, 39.27], [4.68, 1.87, 36.72], [2.9, 1.12, 45.05], [1.03, 0.2, 42.1], [2.58, 0.89, 39.12], [1.34, 0.84, 35.28], [0.38, 6.61, 45.05], [5.39, 5.69, 42.1], [0.68, 6.8, 38.93], [5.07, 5.97, 36.8], [3.52, 4.78, 45.05], [1.64, 3.86, 42.1], [3.38, 4.5, 39.28], [1.25, 4.17, 36.08], [1.0, 10.27, 45.05], [6.0, 9.35, 42.1], [1.03, 10.34, 39.29], [5.82, 9.38, 36.58], [4.13, 8.44, 45.05], [2.26, 7.52, 42.1], [4.06, 8.34, 39.29], [1.96, 7.51, 35.02], [1.61, 13.93, 45.05], [6.62, 13.01, 42.1], [1.59, 13.92, 39.04], [0.73, 14.0, 35.24], [4.74, 12.1, 45.05], [2.87, 11.18, 42.1], [4.72, 12.11, 39.04], [2.62, 10.76, 35.93]], "relaxed_positions_A": [[1.08, 8.62, 6.79], [2.75, 7.13, 7.74], [1.45, 5.11, 8.17], [1.79, 0.87, 8.95], [6.26, 8.39, 8.41], [6.52, 6.11, 9.34], [2.9, 8.13, 9.98], [6.08, 1.9, 10.69], [3.47, 5.04, 10.81], [0.6, 8.01, 10.64], [3.86, 1.78, 11.53], [0.4, 3.76, 11.81], [0.67, 1.39, 12.66], [4.74, 8.78, 12.85], [5.68, 4.77, 13.26], [4.28, 2.82, 13.7], [2.55, 6.35, 13.75], [6.0, 1.32, 14.52], [0.82, 7.85, 14.56], [2.22, 9.81, 15.0], [1.32, 3.75, 15.41], [4.09, 6.43, 15.6], [3.8, 8.79, 16.47], [0.43, 6.8, 16.73], [4.18, 3.16, 17.5], [0.0, 0.0, 17.55], [2.67, 6.9, 17.6], [6.42, 3.27, 18.37], [3.05, 1.28, 18.63], [2.75, 3.64, 19.5], [5.53, 6.32, 19.69], [4.63, 0.26, 20.1], [6.02, 2.22, 20.54], [0.84, 8.75, 20.59], [4.3, 3.71, 21.36], [2.57, 7.25, 21.4], [1.17, 5.29, 21.84], [2.1, 1.28, 22.26], [6.18, 8.67, 22.44], [6.47, 6.31, 23.31], [2.96, 8.3, 23.57], [6.12, 1.87, 24.34], [3.42, 5.03, 24.39], [0.73, 8.2, 24.44], [3.88, 1.77, 25.21], [0.37, 3.76, 25.47], [0.67, 1.39, 26.35], [4.74, 8.78, 26.53], [5.68, 4.77, 26.94], [4.28, 2.82, 27.38], [2.55, 6.35, 27.43], [6.0, 1.32, 28.2], [0.82, 7.85, 28.24], [2.22, 9.81, 28.68], [1.34, 3.74, 29.07], [4.05, 6.42, 29.31], [3.75, 8.77, 30.2], [0.35, 6.75, 30.33], [4.11, 2.87, 31.11], [6.77, 20.15, 31.22], [2.5, 6.94, 31.32], [6.37, 3.27, 31.9], [3.11, 1.15, 32.59], [2.65, 3.55, 33.08], [5.25, 6.25, 32.83], [4.93, 0.36, 34.04], [6.02, 2.58, 34.2], [4.06, 4.11, 34.98], [1.04, 18.69, 6.79], [2.71, 17.2, 7.74], [1.42, 15.18, 8.17], [1.76, 10.94, 8.95], [6.23, 18.46, 8.41], [6.49, 16.18, 9.34], [2.87, 18.2, 9.98], [6.05, 11.96, 10.69], [3.43, 15.11, 10.81], [0.57, 18.08, 10.64], [3.83, 11.84, 11.53], [0.37, 13.83, 11.81], [0.63, 11.46, 12.66], [4.71, 18.85, 12.85], [5.64, 14.84, 13.26], [4.25, 12.88, 13.7], [2.52, 16.42, 13.75], [5.97, 11.39, 14.52], [0.79, 17.92, 14.56], [2.19, 19.88, 15.0], [1.29, 13.82, 15.41], [4.06, 16.5, 15.6], [3.76, 18.86, 16.47], [0.4, 16.87, 16.73], [4.15, 13.23, 17.5], [-0.03, 10.07, 17.55], [2.63, 16.97, 17.6], [6.39, 13.33, 18.37], [3.02, 11.34, 18.63], [2.72, 13.71, 19.5], [5.49, 16.39, 19.69], [4.59, 10.33, 20.1], [5.99, 12.29, 20.54], [0.81, 18.82, 20.59], [4.27, 13.78, 21.36], [2.54, 17.32, 21.4], [1.14, 15.36, 21.84], [2.07, 11.35, 22.26], [6.15, 18.74, 22.44], [6.44, 16.38, 23.31], [2.93, 18.37, 23.57], [6.09, 11.94, 24.34], [3.39, 15.1, 24.39], [0.69, 18.26, 24.44], [3.85, 11.83, 25.21], [0.34, 13.82, 25.47], [0.64, 11.46, 26.35], [4.71, 18.85, 26.53], [5.64, 14.84, 26.94], [4.25, 12.88, 27.38], [2.52, 16.42, 27.43], [5.97, 11.39, 28.2], [0.79, 17.92, 28.24], [2.19, 19.88, 28.68], [1.3, 13.79, 29.17], [3.97, 16.49, 29.34], [3.68, 18.83, 30.22], [0.24, 16.9, 30.39], [4.7, 12.44, 31.16], [0.06, 10.01, 31.13], [2.41, 17.03, 31.33], [-0.12, 12.93, 32.44], [3.29, 11.34, 32.82], [3.38, 13.18, 34.51], [4.9, 15.48, 32.64], [4.83, 9.65, 33.73], [6.6, 11.26, 34.37], [5.18, 12.46, 36.04], [5.37, 15.75, 45.12], [3.5, 14.83, 42.17], [5.59, 15.97, 39.31], [3.95, 15.18, 36.61], [5.98, 19.41, 45.12], [4.11, 18.5, 42.17], [5.98, 19.56, 39.12], [3.97, 18.61, 36.15], [2.24, 17.58, 45.12], [0.36, 16.66, 42.17], [2.32, 17.44, 39.18], [0.45, 17.49, 36.21], [6.66, 2.94, 45.12], [4.79, 2.02, 42.17], [6.7, 3.15, 39.33], [4.68, 1.87, 36.79], [2.91, 1.11, 45.12], [1.04, 0.19, 42.17], [2.58, 0.87, 39.18], [1.38, 0.79, 35.38], [0.4, 6.6, 45.12], [5.4, 5.68, 42.17], [0.7, 6.81, 38.94], [5.0, 6.02, 36.9], [3.53, 4.77, 45.12], [1.65, 3.85, 42.17], [3.36, 4.44, 39.33], [1.23, 4.2, 36.14], [1.01, 10.26, 45.12], [6.01, 9.34, 42.17], [1.07, 10.3, 39.33], [5.77, 9.43, 36.6], [4.14, 8.43, 45.12], [2.27, 7.51, 42.17], [4.08, 8.33, 39.37], [2.03, 7.54, 35.13], [1.62, 13.92, 45.12], [6.63, 13.0, 42.17], [1.59, 13.89, 39.09], [0.7, 14.06, 35.35], [4.75, 12.09, 45.12], [2.88, 11.17, 42.17], [4.75, 12.1, 39.01], [2.52, 10.88, 36.03]], "largest_force_eV_per_A": 0.06}, "notes_on_the_results": {"warnings": ["Ba₃As₁₄'s bare levels, and so the dipole, are those of its partly filled plane, and may be far from a real surface's. So may the line-up, where the crystals hardly bond.", "The joined cell has rearranged, moving an atom of As in Ba₃As₁₄ by 1.9 Å and an atom of Na in Na by 1.7 Å, and another search could end elsewhere."]}, "run_times": ["structure search with the learned potential PET-MAD and D3 (180 atoms): 368 s on 16 vCPUs (Intel Xeon).", "r²SCAN+rVV10 potentials and edges of a bulk crystal in our DFT code (34 atoms): 16 s on 16 vCPUs (AMD EPYC).", "HSE06 band edges of a bulk crystal in our DFT code (34 atoms): 66 s on 60 vCPUs (Intel Xeon).", "r²SCAN+rVV10 relaxation of a slab in our DFT code, 3 runs (44 to 180 atoms): 32 to 1,205 s each on 16 vCPUs (Intel Xeon).", "r²SCAN+rVV10 single point of a slab in our DFT code (180 atoms): 361 s on 60 vCPUs (Intel Xeon).", "r²SCAN+rVV10 single point of a slab in our DFT code, 2 runs (44 to 136 atoms): 57 to 588 s each on 16 vCPUs (Intel Xeon)."]}